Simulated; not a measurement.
{"reaction": "SiH2Cl2 + CH3CH2OH → SiHCl2OCH2CH3 + H2", "what": "Protolysis in the gas: the CH3CH2O of CH3CH2OH takes the place of H on Si, and that leaves with its H.", "about": "One reaction of two uncharged molecules in the gas. The first is a precursor for atomic layer or chemical vapour deposition, a fragment of one or the product of its earlier exchanges, and the other a co-reactant, etchant, by-product or radical that it may meet. Such reactions run where doses overlap, and are only analogues of those on a surface. The reaction was listed by rule, so the same pair may react faster in another way, and its molecules may never have been made. Each is taken as a monomer, though some, such as BH3 and many of Al's, dimerise. Formulas show which atoms are joined, and no multiple bonds.", "method": {"program": "PySCF 2.15.1, in Gaussian basis sets with density fitting. Elements beyond Kr have scalar-relativistic core potentials, and lighter ones no relativity.", "search": "The learned potential OrbMol-v2 searched each molecule's shapes, conformers and spins. It sought the path from random guesses with the bonds half made, and by drawing the free molecules together, and followed each saddle down on both sides. Isomers of one complex are taken to interconvert freely.", "structures": "The lowest few forms of each molecule and the lowest path's saddles were relaxed in ωB97X-D3(BJ), in def2-TZVP with def2-SVP on C and H. So were that path's intermediates, and the reactants' complex and the deepest one where the potential binds them by over 34 kJ/mol, in one whole spin. That functional also gave the harmonic vibrations (by finite differences), the dipoles, the Mayer bond orders and the Hirshfeld charges, whose free atoms are spherical, spin-restricted Hartree–Fock ones.", "energies": "Single points on those structures in def2-TZVPD, with no counterpoise correction. ωB97M-V is the main method, and each molecule has the spin that is lowest in it. Open shells are unrestricted, and so is a singlet saddle, pair's complex or molecule with a partly filled d shell, where ωB97X-D3(BJ) finds that lower. Those states were tested for stability only in that functional, from which the others start. The d⁰ molecules of Cr, Ru and Os were tested too, unless a doubt says otherwise, but are taken as open shells only where all four functionals prefer that by 8 kJ/mol or more, since exact exchange favours it. Other singlet molecules are restricted and untested. r²SCAN has no exact exchange, and usually puts barriers too low. Spin–orbit coupling is left out, but for the levels of free O, OH and halogen atoms, which are from separate first-order PBE0 runs in our DFT code.", "CCSD(T)": "On restricted Hartree–Fock orbitals with a frozen core, in def2-TZVPP, plus MP2's change on going to def2-QZVPP. It isn't extrapolated to a complete basis. Transition metals' outer s and p shells, and the d shells of Ga to Br and In to I, are correlated in these valence bases with no counterpoise correction, which overbinds their saddles and complexes (by up to 26 kJ/mol, or 39%, in a few tests in MP2).", "thermal_terms": "Ideal gases at 1 bar, of rigid rotors with unscaled harmonic vibrations, each in one conformer. The entropy of modes under about 100 cm⁻¹ is damped by Grimme's formula. All the methods share these terms.", "rates": "Transition-state theory from the free reactants over each saddle, with Eckart's tunnelling. That is in series with their meeting, as hard spheres 5 Å across, and with the products' parting, by detailed balance with such a meeting (or for a single product, with its falling apart at kT/h). They're forward rates, in the limit of high pressure, with any complex in a steady state. An error of 10 kJ/mol changes one eightfold at 300 °C. The shared entropies' error can be tenfold too, and isn't in the spread."}, "known_errors": ["Against measurements on small molecules, ωB97M-V missed three of our five marks. Its reaction enthalpies are off by 7 kJ/mol on average (8%) in 27 cases with no transition metal, which passed, and by 20 (24%) in 14 with one, which missed. Its 16 rates of abstraction are off threefold on average, which passed. Its 12 other rates are off twentyfold, and their changes between like cases by 106%, which missed. The worst are its only two of transition metals: Ti(NMe2)4 with NH3 is ten million times too slow, for no known reason, and Fe(CO)4 with H2, which changes spin, 20,000 times too fast. Its 20 activation energies are off by 7 kJ/mol (42%), which missed. In that order CCSD(T), which lacks that Ti case, is off by 6%, 16%, elevenfold, eightfold and 21%. Four more cases have no calculated rate. Nearly all the rates are of silanes and germanes, and none is of Mo, W, Ru, Rh or Ir, nor of an exchange between centres, a silylation, an addition to an oxo or a transfer of O.", "In 47 random cases with a rate, most of them small, a separate search from other random starts gave one over ten times higher in 1 (2%), by 300,000 times, and over ten times lower in 2.", "DFT refines only the potential's lowest saddle for a stage, unless that fails. "], "molecules": {"SiH2Cl2": {"spin": "singlet", "reacting_bonds": ["Si–H 1.47 Å, order 0.94"], "charges_e": ["Si +0.35"], "dipole_D": 1.23, "symmetry_number": 2}, "CH3CH2OH": {"spin": "singlet", "reacting_bonds": ["H–O 0.96 Å, order 0.98"], "dipole_D": 1.66, "symmetry_number": 1}, "SiHCl2OCH2CH3": {"spin": "singlet", "reacting_bonds": ["Si–O 1.61 Å, order 1.26"], "charges_e": ["Si +0.41"], "dipole_D": 1.67, "symmetry_number": 1}, "H2": {"spin": "singlet", "reacting_bonds": ["H–H 0.76 Å, order 1.00"], "dipole_D": 0.0, "symmetry_number": 2}}, "reaction_enthalpy_at_298_K_kJ_mol": {"ωB97M-V": -111.3, "PW6B95-D3(BJ)": -109.6, "PBE0-D3(BJ)": -103.2, "r²SCAN-D4": -115.6, "CCSD(T)": -111.0, "range": "12.4 kJ/mol, 11% of their mean size", "signs": "agree"}, "of_which_zero_point_kJ_mol": -17.3, "reaction_entropy_at_298_K_J_mol_K": -45.9, "ωB97M-V_reaction_free_energy_at_1_bar_kJ_mol": {"100 °C": -93.6, "200 °C": -88.5, "300 °C": -83.6, "400 °C": -78.9}, "paths": [{"whole_spin": "singlet", "tries": 264, "path": "The lowest found. A lower one may exist.", "stages": [{"saddle_between": "the reactants' complex and the products' complex, by descents in DFT", "imaginary_mode_cm-1": "1338i", "enthalpy_over_the_free_reactants_at_298_K_kJ_mol": {"ωB97M-V": 103.0, "PW6B95-D3(BJ)": 102.1, "PBE0-D3(BJ)": 95.8, "r²SCAN-D4": 89.8, "CCSD(T)": 112.0, "range": "22.2 kJ/mol, 22% of their mean size", "signs": "agree"}, "of_which_zero_point_kJ_mol": -5.1, "entropy_at_298_K_J_mol_K": -171.4, "parting": ["Si–H 1.72 Å, order 0.57", "H–O 1.13 Å, order 0.50"], "forming": ["Si–O 1.78 Å, order 0.78", "H–H 1.14 Å, order 0.35"], "other_bonds_between_the_two": ["Si–H 1.90 Å, order 0.18"], "charge_on_the_first_reactants_atoms_e": -0.18, "structure_Å": "Cl 0.00 0.00 0.00; Si 1.51 0.73 1.19; H 2.89 0.45 0.78; H 1.47 -0.72 2.10; Cl 1.46 2.76 0.58; C -1.23 1.98 3.04; H -1.33 2.11 1.96; H -1.62 0.99 3.32; H -1.84 2.74 3.54; C 0.22 2.14 3.47; H 0.63 3.11 3.16; H 0.35 2.03 4.56; O 1.07 1.14 2.87; H 1.10 0.01 2.90"}]}], "rates": {"°C": [100, 200, 300, 400], "log10_rate_constant_cm3_per_molecule_and_s": {"ωB97M-V": [-29.2, -26.3, -24.4, -22.9], "PW6B95-D3(BJ)": [-29.1, -26.2, -24.3, -22.9], "PBE0-D3(BJ)": [-28.2, -25.5, -23.7, -22.4], "r²SCAN-D4": [-27.4, -24.9, -23.2, -21.9], "CCSD(T)": [-30.5, -27.3, -25.2, -23.6], "range": [3.1, 2.4, 2.0, 1.7]}, "ωB97M-V_log10_chance_per_collision": [-19.8, -17.0, -15.0, -13.6], "ωB97M-V_limited_at_300_°C_by": "a saddle", "ωB97M-V_tunnelling_factor_at_the_highest_saddle": [4.1, 2.2, 1.7, 1.4]}, "run_times": ["search over shapes, conformers and spins, with the learned potential OrbMol-v2, 4 runs (2 to 12 atoms): 12 to 41 s each on 4 vCPUs (Intel Xeon).", "ωB97X-D3(BJ) relaxations and vibrations, and single points in four functionals, in PySCF, 3 runs (2 to 9 atoms): 8 to 112 s each on 4 vCPUs (AMD EPYC, Intel Xeon).", "ωB97X-D3(BJ) relaxations and vibrations, and single points in four functionals, in PySCF (12 atoms): 461 s on 8 vCPUs (AMD EPYC).", "search for a reaction's path, with the learned potential OrbMol-v2, 2 runs (14 atoms): 270 to 561 s each on 16 vCPUs (AMD EPYC).", "ωB97X-D3(BJ) saddle search and vibrations, and single points in four functionals, in PySCF (14 atoms): 2,441 s on 8 vCPUs (Intel Xeon).", "CCSD(T) in a triple-zeta basis, and MP2 in that and a quadruple-zeta one, in PySCF, 2 runs (12 to 14 atoms): 545 to 1,321 s each on 16 vCPUs (AMD EPYC).", "CCSD(T) in a triple-zeta basis, and MP2 in that and a quadruple-zeta one, in PySCF, 3 runs (2 to 9 atoms): 4 to 73 s each on 4 vCPUs (AMD EPYC, Intel Xeon)."]}